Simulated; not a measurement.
{"formula": "Nb2AsS10", "space_group": "P2_12_12", "property": "Bader charges", "method": {"name": "r²SCAN+rVV10, with Bader's analysis of the density", "program": "our DFT code", "known_error": "In our tests on over 100 crystals, our DFT code's and VASP's mean charges of an element differed by 0.01 e in the median, and by about 0.3 e at most, in perchlorates, where our DFT code's match a calculation with all the electrons."}, "notes": ["Sites are numbered by element in the order of the structure's list, and are given only where an element's atoms differ by 0.05 e or more.", "A Bader charge is not an oxidation state: in a salt it's usually smaller, and in an alloy it also counts how the atoms share the space.", "Our own script averages the atoms' charges, and gives any maximum of the density on a bond between two like atoms of a non-metal or metalloid to those atoms.", "The remaining notes are on the crystal's structure and ground state.", "The gap in r²SCAN+rVV10 is typically 20 to 30% too narrow, by our tests."], "values": {"mean_charges_e": {"Nb": 1.71, "As": 1.13, "S": -0.46}, "charges_of_unlike_sites_e": {"S1": -0.71, "S2": -0.43, "S3": -0.42, "S4": -0.19, "S5": -0.64, "S6": -0.38, "S7": -0.38, "S8": -0.65, "S9": -0.38, "S10": -0.39}, "mean_basin_volumes_Å3": {"Nb": 12.2, "As": 14.4, "S": 26.3}}, "structure": {"cell": {"a": 13.065, "b": 14.079, "c": 7.203}, "sites": [["Nb", "4c", 0.0834, 0.2458, 0.434], ["Nb", "4c", 0.2092, 0.7484, 0.4346], ["As", "4c", 0.0598, 0.6549, 0.1092], ["S", "4c", 0.0604, 0.6205, 0.4045], ["S", "4c", 0.0655, 0.874, 0.3892], ["S", "4c", 0.0639, 0.8114, 0.6451], ["S", "4c", 0.0716, 0.5283, 0.9149], ["S", "4c", 0.0777, 0.2647, 0.0735], ["S", "4c", 0.1516, 0.3566, 0.6719], ["S", "4c", 0.1713, 0.11, 0.5917], ["S", "4c", 0.2001, 0.7311, 0.0725], ["S", "4c", 0.2013, 0.3842, 0.41], ["S", "4c", 0.222, 0.1346, 0.3292]], "relaxed_in": "r²SCAN+rVV10", "starting_structure": "a guess, made by putting other elements into another crystal's structure, and relaxing or resizing it with learned potentials"}, "ground_state": {"method": "r²SCAN+rVV10", "program": "our DFT code", "energy_above_hull_meV_per_atom": 37, "magnetic_order": "none"}, "notes_on_the_results": {"notes": ["The basins leave out 9% of the cell, where the density is under 0.001 electrons per bohr³."]}, "run_times": {"this_property": ["Our DFT code, r²SCAN+rVV10 single point with Bader charges (52 atoms, 45 k-points): 2.2 min on 16 vCPUs (Intel Xeon)."]}}